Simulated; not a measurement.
{"material": "P4/nmm CuMnAs(001) on I-42d CuAlTe₂(001)", "family": "metals on semiconductors and insulators", "design": {"substrate": "CuAlTe2", "film": "CuMnAs", "fit": 1}, "method": "One abrupt interface between two stoichiometric slabs in vacuum, at 0 K, with the film strained to the substrate. Indices are on the axes of each space group's standard setting. Each crystal was relaxed beforehand in r²SCAN+rVV10 in VASP. The learned potential PET-MAD ranked its faces and endings, and with D3 chose the arrangement, and but for magnetic metals and some other magnets set the film's thinning and inner displacements and each slab's far face, which DFT holds as they are. r²SCAN+rVV10 in our DFT code (PAW, 480 eV, dipole correction) relaxed up to 6 Å on each side of the interface, and the same atoms of each slab alone, for up to three pairs of endings. The values are those of the pair with the highest work of separation less the cost of its two cuts, which is the potential's less what the bare slabs gain in DFT. Band edges are those of the unstrained bulk crystals in HSE06, plus any spin–orbit shift from r²SCAN in VASP, lined up by the atoms' potentials in each slab's middle, and followed to the interface along any field there.", "check_against_measurements": {"summary": "The barriers were compared with published measurements on 249 pairs, whatever face was measured and with a pair's two barriers related by its measured gap, and were 0.45 eV off for electrons and 0.53 for holes (root mean square), with the largest misses on wide gaps. Their differences between two substrates under one metal beat predicting none, though for electrons only narrowly without the gaps of over 5 eV, but those between two metals on one substrate didn't: they were 0.44 eV off against 0.38, though 70% of those measured at 0.2 eV or more had the right sign. The works were compared with those of 62 pairs, mostly from liquid drops on ceramics or glass and then raised by 28% (the median by which the solid metals' calculated surface energies exceed their liquids' measured surface tensions), and were 0.76 J/m² too high on average, most of all on nitrides, SiC and diamond, and their differences were worse than predicting none (1.04 against 0.54 J/m²). The dipole is unchecked. Where two metals' barriers were calculated to differ by 0.65 eV or more, the measured difference was typically a third of that, so a ranking of metals is the calculation's, and may not hold in real contacts. The 25 electron barriers that were calculated at 0.6 eV or less, with 1.5 eV or more for holes, were 0.5 eV too low on average. About a fifth of the library was added after this comparison: most of its magnets, ordered alloys and semimetals, every crystal of over 24 atoms, and those with Pr, Nd or a noble gas. Eleven electron barriers with those metals, seven of them Cr's, were then 0.77 eV off, or 0.43 without Cr on BN, which was 2.2 eV too low. Three more were stopped unfinished.", "properties": {"electron barrier": {"bar": "missed, with an error in a change of substrate of 0.63 eV, against a bar of 0.40 and 1.31 for predicting no change", "least_change_taken_as_resolved": "0.65 eV"}, "hole barrier": {"bar": "missed, with an error in a change of substrate of 0.80 eV, against a bar of 0.40 and 1.71 for predicting no change", "least_change_taken_as_resolved": "0.8 eV"}}, "failed": {"a barrier's change between two metals on one substrate": "an error of 0.44 eV, against a bar of 0.40 and 0.38 for predicting no change", "work of separation": "an error in a change of 1.04 J/m², against a bar of 0.45 and 0.54 for predicting no change"}}, "known_limit": "Against measurements of liquid metals on crystals with a gap, this method's works of separation did worse than predicting no change. They are those of ideal, clean faces, and can be many times the measured ones, above all on diamond, SiC and nitrides. Our DFT code often warns that a k-mesh, which is shifted off Γ, lacks the crystal's symmetry. For 107 bulk crystals with that warning, the HSE06 gaps were within 0.1 eV of VASP's. Its effect on the slabs is untested.", "warnings": ["r²SCAN often makes a magnetic metal's moments too large, as it may CuMnAs's.", "Nothing tests how far the two crystals would react in time, or whether this interface could be grown. Other faces, endings or oxygen contents can give very different values."], "caution": "Some of these results are doubtful; see the notes after them.", "substrate": {"formula": "CuAlTe2", "space_group": "I-42d", "lattice_lengths_A": [6.017, 6.017, 11.96], "face": "(001)", "cells_in_the_ending": 1, "outer_planes_before_relaxing": "Te, CuAl at 1.5 Å, Te₂ at 3.0 Å (the cut goes through a plane of Te₂, and leaves it partly filled, with Te)", "on_the_relaxed_bare_face": "each element's outermost atom lies at a depth of 0.0 Å for Te, 2.0 Å for Cu and 2.1 Å for Al", "hse06_gap_eV": 2.11, "r2scan_rvv10_gap_without_spin_orbit_coupling_eV": 1.69, "spin_orbit_coupling_included": true, "bare_ionisation_energy_eV": 5.92, "bare_electron_affinity_eV": 3.81}, "film": {"formula": "CuMnAs", "space_group": "P4/nmm", "lattice_lengths_A": [3.777, 3.777, 6.269], "face": "(001)", "cells_in_the_ending": 1, "outer_planes_before_relaxing": "Cu₂, As at 1.7 Å, Mn at 2.1 Å", "on_the_relaxed_bare_face": "each element's outermost atom lies at a depth of 0.0 Å for Cu, 1.5 Å for As and 1.9 Å for Mn", "space_group_note": "The group is that without the spins. The cell was relaxed in a magnetic order of lower symmetry.", "note": "The lattice lengths are the unstrained crystal's, and the bare levels the strained film's.", "bare_work_function_eV": 4.62}, "fit": "5 cells of CuMnAs(001) on 2 of CuAlTe₂(001), with [2-10] along [110], in 72.4 Å² and 116 atoms; the film is strained by +0.8% and +0.8% in the plane and −0.8% along its normal", "values": {"electron_barrier_eV": 1.76, "hole_barrier_eV": 0.35, "work_of_separation_J_per_m2": 1.94, "shortest_distance_across_A": 2.41, "interface_dipole_eV": -0.95}, "standard_errors": {"electron_barrier_eV": 0.2, "hole_barrier_eV": 0.2, "interface_dipole_eV": 0.2}, "definitions": {"electron_barrier_eV": "The substrate's conduction edge less the Fermi level.", "hole_barrier_eV": "The Fermi level less the substrate's valence edge.", "work_of_separation_J_per_m2": "The energy to part the interface into two relaxed slabs, with the film still strained.", "shortest_distance_across_A": "The shortest distance between an atom of the substrate and one of the film.", "interface_dipole_eV": "How far joining raises the film's levels against the substrate's, from where a common vacuum level puts them.", "standard_errors": "Rough allowances for tied endings, a field in a slab, charge in r²SCAN's bands or a semimetal's gap on the k-mesh. They aren't statistical, and leave out the method's own error."}, "search": ["the learned potential PET-MAD, with D3's dispersion, relaxed 32 placings of 2 pairs of endings, and has a work of separation of 2.00 J/m² for this one", "CuAlTe₂ ends, before relaxing and in one cell of its face, in Te, CuAl at 1.5 Å, Te₂ at 3.0 Å (the cut goes through a plane of Te₂, and leaves it partly filled, with Te)", "CuMnAs ends, before relaxing and in one cell of its face, in Cu₂, As at 1.7 Å, Mn at 2.1 Å", "the potential has no spin, and was given Ti in place of Mn", "in the search, magnetic CuMnAs kept its bulk's structure throughout"], "other_endings": ["in the same DFT with CuMnAs ending in As, Mn at 0.5 Å, Mn at 2.5 Å, As at 3.0 Å, which ranks 1.65 J/m² behind: electron barrier 1.88 eV, hole barrier 0.23 eV, dipole −0.32 eV and work of separation 0.36 J/m², with a bare work function of 5.36 eV for CuMnAs and As–Al nearest across (its joined cell's furthest atom, of Al, moved 2.79 Å; less sure, for charge in r²SCAN's own bands and a rearranged joined cell)"], "bonding": "shortest distance across 2.41 Å (Cu–Al, the film's atom first); contacts within 1.17 times their covalent radii and 0.7 Å of both atoms' shortest: Cu–Al 5.5 per nm² at 2.41–2.61 Å, Cu–Cu 11.0 per nm² at 2.46–2.94 Å, Cu–Te 11.0 per nm² at 2.56–2.69 Å", "magnetism": ["bulk CuMnAs is antiferromagnetic, with 4.0 µB on Mn, which came lowest from 8 collinear starts in VASP's r²SCAN before it was relaxed, by 18 meV for each magnetic atom; longer and non-collinear orders weren't tried, and the real crystal's may differ", "in our DFT code's spheres, which differ from VASP's, its magnetic atoms nearest the interface have 3.9 to 4.1 µB on Mn, against 3.9 µB on Mn at the bare face; inside the slab they have 3.9 to 4.0 µB on Mn", "CuMnAs's cells are counted as magnetic ones, and its slab's moments needn't cancel", "with spins started as in the bulk, the joined cell has −0.5 µB, and its parts 1.1"], "moments_of_the_structures_atoms_bohr_magnetons": [-0.0, -0.0, -0.0, -0.0, -0.0, -0.0, -0.0, -0.0, -0.0, -0.0, -0.0, -0.0, -0.0, -0.0, -0.0, -0.0, -0.0, -0.0, -0.0, -0.0, -0.0, -0.01, -0.0, 0.0, -0.01, -0.0, -0.01, -0.02, -0.0, -0.0, -0.0, -0.0, -0.0, -0.0, -0.0, -0.0, -0.0, -0.0, -0.0, -0.0, -0.0, -0.0, -0.0, -0.0, -0.0, -0.0, 0.0, -0.0, -0.0, -0.0, -0.0, -0.01, -0.01, -0.02, -0.0, -0.01, -0.08, 3.99, -3.9, 0.03, 0.01, 0.01, -0.0, 3.95, -4.06, -0.01, -0.02, -0.02, -0.08, 3.99, -3.9, 0.03, 0.01, 0.01, 0.01, 3.94, -3.89, -0.01, -0.02, -0.01, -0.08, 3.99, -3.9, 0.02, 0.01, 0.01, 0.01, 3.86, -3.94, -0.01, -0.03, -0.02, -0.08, 3.99, -3.9, 0.03, 0.01, 0.01, 0.0, 3.94, -3.94, -0.01, -0.02, -0.03, -0.08, 3.99, -3.9, 0.03, 0.01, 0.01, 0.01, 3.94, -3.92, -0.0, -0.01, -0.02], "structure": {"cell_A": [[6.017, 6.017, 0.0], [-6.017, 6.017, 0.0], [0.0, 0.0, 46.08]], "symbols": "Te Cu Al Te Te Cu Al Te Te Cu Al Te Te Cu Al Te Te Cu Al Te Te Cu Al Te Te Cu Al Te Te Cu Al Te Te Cu Al Te Te Cu Al Te Te Cu Al Te Te Cu Al Te Te Cu Al Te Te Cu Al Te As Mn Mn As Cu Cu As Mn Mn As Cu Cu As Mn Mn As Cu Cu As Mn Mn As Cu Cu As Mn Mn As Cu Cu As Mn Mn As Cu Cu As Mn Mn As Cu Cu As Mn Mn As Cu Cu As Mn Mn As Cu Cu As Mn Mn As Cu Cu", "substrate_atoms": 56, "positions_from_the_learned_potential_A": [[4.41, 4.87, 6.65], [3.63, 3.64, 8.65], [5.47, 5.57, 8.74], [1.52, 4.51, 9.97], [-1.6, 7.62, 10.01], [-3.02, 6.02, 11.47], [0.03, 3.0, 11.52], [4.51, 4.57, 13.0], [-4.51, 7.47, 13.0], [0.0, 0.0, 14.49], [-3.01, 9.03, 14.49], [-1.45, 7.52, 15.99], [1.45, 4.51, 15.99], [0.0, 3.01, 17.48], [-3.01, 6.02, 17.48], [1.5, 1.56, 18.98], [-1.5, 10.48, 18.98], [3.01, 3.01, 20.47], [0.0, 0.0, 20.47], [1.56, 4.51, 21.97], [-1.56, 7.52, 21.97], [-3.07, 6.02, 23.46], [-0.0, 3.06, 23.47], [4.45, 4.56, 24.93], [-4.54, 7.48, 24.98], [-0.43, 0.78, 26.71], [-2.45, 8.54, 26.52], [1.29, 4.47, 26.81], [-1.6, 4.87, 6.65], [-2.39, 3.64, 8.65], [-0.54, 5.57, 8.74], [-4.5, 4.51, 9.97], [-1.6, 1.6, 10.01], [2.99, 6.02, 11.47], [0.03, 9.02, 11.52], [-1.5, 4.57, 13.0], [1.5, 7.47, 13.0], [0.0, 6.02, 14.49], [-3.01, 3.01, 14.49], [-1.45, 1.5, 15.99], [1.45, 10.53, 15.99], [0.0, 9.03, 17.48], [3.01, 6.02, 17.48], [1.5, 7.58, 18.98], [-1.5, 4.46, 18.98], [-3.01, 3.01, 20.47], [0.0, 6.02, 20.47], [-4.46, 4.51, 21.97], [4.46, 7.52, 21.97], [2.94, 6.03, 23.47], [0.0, 9.08, 23.48], [-1.55, 4.58, 24.93], [1.51, 7.53, 24.98], [-0.18, 6.93, 26.93], [-2.36, 2.54, 26.5], [1.25, 10.5, 26.95], [1.19, 10.49, 39.43], [2.39, 8.09, 38.96], [1.19, 10.49, 36.97], [2.39, 8.09, 36.5], [-3.02, 3.88, 34.85], [0.59, 8.69, 34.85], [1.19, 10.49, 33.21], [2.39, 8.09, 32.74], [1.19, 10.49, 30.75], [2.39, 8.09, 30.28], [-3.02, 3.88, 28.64], [0.59, 8.69, 28.64], [-1.22, 3.27, 39.43], [-0.01, 0.87, 38.96], [-1.22, 3.27, 36.97], [-0.01, 0.87, 36.5], [0.59, 2.67, 34.85], [4.2, 7.49, 34.85], [-1.22, 3.27, 33.21], [-0.01, 0.87, 32.74], [-1.22, 3.27, 30.75], [-0.01, 0.87, 30.28], [0.59, 2.67, 28.64], [4.2, 7.49, 28.64], [-0.01, 6.88, 39.43], [1.19, 4.48, 38.96], [-0.01, 6.88, 36.97], [1.19, 4.48, 36.5], [1.79, 6.28, 34.85], [-0.61, 5.08, 34.85], [-0.01, 6.88, 33.21], [1.19, 4.48, 32.74], [-0.01, 6.88, 30.75], [1.19, 4.48, 30.28], [1.79, 6.28, 28.64], [-0.61, 5.08, 28.64], [3.6, 5.68, 39.43], [-1.22, 9.29, 38.96], [3.6, 5.68, 36.97], [-1.22, 9.29, 36.5], [-0.61, 11.1, 34.85], [3.0, 3.88, 34.85], [3.6, 5.68, 33.21], [-1.22, 9.29, 32.74], [3.6, 5.68, 30.75], [-1.22, 9.29, 30.28], [-0.61, 11.1, 28.64], [3.0, 3.88, 28.64], [-3.62, 8.09, 39.43], [-2.42, 5.68, 38.96], [-3.62, 8.09, 36.97], [-2.42, 5.68, 36.5], [-1.82, 7.49, 34.85], [-4.22, 6.28, 34.85], [-3.62, 8.09, 33.21], [-2.42, 5.68, 32.74], [-3.62, 8.09, 30.75], [-2.42, 5.68, 30.28], [-1.82, 7.49, 28.64], [-4.22, 6.28, 28.64]], "relaxed_positions_A": [[4.41, 4.87, 6.65], [3.63, 3.64, 8.65], [5.47, 5.57, 8.74], [1.52, 4.51, 9.97], [-1.6, 7.62, 10.01], [-3.02, 6.02, 11.47], [0.03, 3.0, 11.52], [4.51, 4.57, 13.0], [-4.51, 7.47, 13.0], [0.0, 0.0, 14.49], [-3.01, 9.03, 14.49], [-1.45, 7.52, 15.99], [1.45, 4.51, 15.99], [0.0, 3.01, 17.48], [-3.01, 6.02, 17.48], [1.5, 1.56, 18.98], [-1.5, 10.48, 18.98], [3.01, 3.01, 20.47], [0.0, 0.0, 20.47], [1.56, 4.51, 21.97], [-1.56, 7.52, 21.97], [-3.06, 6.02, 23.45], [0.0, 3.06, 23.47], [4.47, 4.54, 24.97], [-4.54, 7.46, 24.97], [-0.42, 0.75, 26.69], [-2.46, 8.51, 26.51], [1.3, 4.45, 26.88], [-1.6, 4.87, 6.65], [-2.39, 3.64, 8.65], [-0.54, 5.57, 8.74], [-4.5, 4.51, 9.97], [-1.6, 1.6, 10.01], [2.99, 6.02, 11.47], [0.03, 9.02, 11.52], [-1.5, 4.57, 13.0], [1.5, 7.47, 13.0], [0.0, 6.02, 14.49], [-3.01, 3.01, 14.49], [-1.45, 1.5, 15.99], [1.45, 10.53, 15.99], [0.0, 9.03, 17.48], [3.01, 6.02, 17.48], [1.5, 7.58, 18.98], [-1.5, 4.46, 18.98], [-3.01, 3.01, 20.47], [0.0, 6.02, 20.47], [-4.46, 4.51, 21.97], [4.46, 7.52, 21.97], [2.97, 6.0, 23.47], [0.02, 9.07, 23.49], [-1.54, 4.59, 24.93], [1.55, 7.52, 24.98], [-0.22, 6.9, 26.85], [-2.35, 2.54, 26.47], [1.32, 10.47, 27.12], [1.19, 10.5, 39.44], [2.39, 8.1, 38.97], [1.19, 10.5, 36.98], [2.39, 8.1, 36.51], [-3.02, 3.88, 34.87], [0.59, 8.7, 34.87], [1.19, 10.5, 33.18], [2.39, 8.07, 32.73], [1.21, 10.5, 30.63], [2.39, 8.05, 30.22], [-2.75, 3.79, 28.67], [0.46, 8.57, 28.67], [-1.22, 3.28, 39.44], [-0.01, 0.87, 38.97], [-1.22, 3.28, 36.98], [-0.01, 0.87, 36.51], [0.59, 2.68, 34.87], [4.2, 7.49, 34.87], [-1.24, 3.28, 33.22], [-0.01, 0.89, 32.76], [-1.2, 3.29, 30.73], [-0.03, 0.93, 30.26], [0.31, 2.72, 28.57], [4.16, 7.42, 28.57], [-0.01, 6.89, 39.44], [1.19, 4.49, 38.97], [-0.01, 6.89, 36.98], [1.19, 4.49, 36.51], [1.79, 6.29, 34.87], [-0.62, 5.09, 34.87], [-0.02, 6.91, 33.22], [1.19, 4.48, 32.85], [-0.03, 6.89, 30.72], [1.18, 4.46, 30.42], [1.78, 6.28, 28.67], [-0.55, 5.18, 28.7], [3.6, 5.69, 39.44], [-1.22, 9.3, 38.97], [3.6, 5.69, 36.98], [-1.22, 9.3, 36.51], [-0.62, 11.1, 34.87], [3.0, 3.88, 34.87], [3.61, 5.69, 33.22], [-1.23, 9.31, 32.75], [3.57, 5.69, 30.7], [-1.25, 9.32, 30.27], [-0.73, 11.16, 28.68], [2.95, 3.77, 28.7], [-3.62, 8.1, 39.44], [-2.42, 5.69, 38.97], [-3.62, 8.1, 36.98], [-2.42, 5.69, 36.51], [-1.82, 7.49, 34.87], [-4.23, 6.29, 34.87], [-3.62, 8.08, 33.22], [-2.41, 5.69, 32.72], [-3.65, 8.1, 30.71], [-2.42, 5.7, 30.22], [-1.84, 7.48, 28.6], [-4.25, 6.51, 28.64]], "largest_force_eV_per_A": 0.078}, "notes_on_the_results": {"warnings": ["CuAlTe₂'s bare levels, and so the dipole, are those of its partly filled plane, and may be far from a real surface's. So may the line-up, where the crystals hardly bond.", "The Fermi level has reached r²SCAN's own valence band, whose carriers hold it back, so the barriers are less sure. The edges are read just behind the relaxed atoms."]}, "run_times": ["structure search with the learned potential PET-MAD and D3 (116 atoms): 252 s on 16 vCPUs (AMD EPYC).", "r²SCAN+rVV10 potentials and edges of a bulk crystal in our DFT code (8 atoms): 8 s on 16 vCPUs (AMD EPYC).", "HSE06 band edges of a bulk crystal in our DFT code (8 atoms): 17 s on 16 vCPUs (AMD EPYC).", "r²SCAN+rVV10 relaxation of a slab in our DFT code, 5 runs (56 to 116 atoms): 68 to 2,231 s each on 16 vCPUs (AMD EPYC, Intel Xeon).", "r²SCAN+rVV10 single point of a slab in our DFT code, 2 runs (116 atoms): 337 to 506 s each on 60 vCPUs (Intel Xeon).", "r²SCAN+rVV10 single point of a slab in our DFT code, 3 runs (56 to 60 atoms): 92 to 107 s each on 16 vCPUs (Intel Xeon)."]}